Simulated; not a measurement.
{"material": "Fd-3m Gd₂Sn₂O₇(110) on F-43m TiPtGe(110)", "family": "junctions of semiconductors and insulators", "design": {"substrate": "TiPtGe", "film": "Gd2Sn2O7", "fit": 1}, "method": "One abrupt interface between two stoichiometric slabs in vacuum, at 0 K, with the film strained to the substrate. Indices are on the axes of each space group's standard setting. Each crystal was relaxed beforehand in r²SCAN+rVV10 in VASP. The learned potential PET-MAD ranked its faces and endings, and with D3 chose the arrangement, and but for magnetic metals and some other magnets set the film's thinning and inner displacements and each slab's far face, which DFT holds as they are. r²SCAN+rVV10 in our DFT code (PAW, 480 eV, dipole correction) relaxed up to 6 Å on each side of the interface, and the same atoms of each slab alone, for up to three pairs of endings. The values are those of the pair with the highest work of separation less the cost of its two cuts, which is the potential's less what the bare slabs gain in DFT. Band edges are those of the unstrained bulk crystals in HSE06, plus any spin–orbit shift from r²SCAN in VASP, lined up by the atoms' potentials in each slab's middle, and followed to the interface along any field there.", "check_against_measurements": {"summary": "The valence offsets were compared with published measurements on 103 pairs, whatever face was measured, and the conduction offsets on 40, many of them derived from measured gaps. They were 0.91 and 0.93 eV off (root mean square). Half of the valence offsets were within 0.38 eV, but 19 missed by over 1 eV, and the worst by 3.9 eV. Sorted afterwards, those with a face that is said to be made neutral by a partly filled plane, or with a warning of a field, did no better than predicting no change, and those with a gap of over 6 eV were about 1.2 eV off. The work and the dipole are unchecked. About a fifth of the library was added after this comparison: most of its magnets, ordered alloys and semimetals, every crystal of over 24 atoms, and those with Pr, Nd or a noble gas.", "properties": {"valence offset": {"bar": "missed, with a mean error in a change of 0.92 eV, against a bar of 0.35 and 1.76 for predicting no change", "least_change_taken_as_resolved": "0.95 eV"}, "conduction offset": {"bar": "missed, with a mean error in a change of 0.70 eV, against a bar of 0.35 and 1.42 for predicting no change", "least_change_taken_as_resolved": "0.95 eV"}}}, "known_limit": "Where our DFT code holds a lanthanide's 4f shell in the core, it uses pslibrary's PAW files with an added f projector. That projector was set by agreement with VASP, so a repeat in VASP isn't wholly independent. Our DFT code often warns that a k-mesh, which is shifted off Γ, lacks the crystal's symmetry. For 107 bulk crystals with that warning, the HSE06 gaps were within 0.1 eV of VASP's. Its effect on the slabs is untested.", "warnings": ["The 4f electrons of Gd are held in the core, as for a trivalent atom, by pslibrary's PAW files with an added f projector that was set by agreement with VASP.", "Nothing tests how far the two crystals would react in time, or whether this interface could be grown. Other faces, endings or oxygen contents can give very different values."], "caution": "Some of these results are doubtful; see the notes after them.", "substrate": {"formula": "TiPtGe", "space_group": "F-43m", "lattice_lengths_A": [5.937, 5.937, 5.937], "face": "(110)", "cells_in_the_ending": 1, "outer_planes_before_relaxing": "TiPtGe, TiPtGe at 2.1 Å", "on_the_relaxed_bare_face": "each element's outermost atom lies at a depth of 0.0 Å for Ge, 0.1 Å for Ti and 0.2 Å for Pt", "hse06_gap_eV": 1.5, "r2scan_rvv10_gap_without_spin_orbit_coupling_eV": 1.1, "spin_orbit_coupling_included": true, "bare_ionisation_energy_eV": 4.75, "bare_electron_affinity_eV": 3.25}, "film": {"formula": "Gd2Sn2O7", "space_group": "Fd-3m", "lattice_lengths_A": [10.43, 10.43, 10.43], "face": "(110)", "cells_in_the_ending": 1, "outer_planes_before_relaxing": "GdSnO₂, O₂ at 0.6 Å, Gd₂Sn₂O₆ at 2.1 Å (the cut goes through a plane of Gd₂Sn₂O₄, and leaves it partly filled, with GdSnO₂)", "on_the_relaxed_bare_face": "each element's outermost atom lies at a depth of 0.0 Å for O, 0.3 Å for Gd and 0.3 Å for Sn", "note": "The lattice lengths are the unstrained crystal's, and the bare levels the strained film's.", "hse06_gap_eV": 4.56, "r2scan_rvv10_gap_without_spin_orbit_coupling_eV": 3.6, "spin_orbit_coupling_included": true, "bare_ionisation_energy_eV": 7.07, "bare_electron_affinity_eV": 2.51}, "fit": "1 cell of Gd₂Sn₂O₇(110) on 3 of TiPtGe(110), with [1-10] along [1-1-2], in 74.8 Å² and 209 atoms; the film is strained by −1.4% and −1.4% in the plane and +1.1% along its normal", "values": {"valence_offset_eV": -3.16, "conduction_offset_eV": -0.11, "work_of_separation_J_per_m2": 1.8, "shortest_distance_across_A": 1.84, "interface_dipole_eV": -0.85, "alignment": "between types I and II, as the two conduction edges are nearly level"}, "standard_errors": {}, "definitions": {"valence_offset_eV": "The film's valence edge less the substrate's.", "conduction_offset_eV": "The film's conduction edge less the substrate's.", "work_of_separation_J_per_m2": "The energy to part the interface into two relaxed slabs, with the film still strained.", "shortest_distance_across_A": "The shortest distance between an atom of the substrate and one of the film.", "interface_dipole_eV": "How far joining raises the film's levels against the substrate's, from where a common vacuum level puts them."}, "search": ["the learned potential PET-MAD, with D3's dispersion, relaxed 32 placings, and has a work of separation of 1.97 J/m² for this one", "TiPtGe ends, before relaxing and in one cell of its face, in TiPtGe, TiPtGe at 2.1 Å", "Gd₂Sn₂O₇ ends, before relaxing and in one cell of its face, in GdSnO₂, O₂ at 0.6 Å, Gd₂Sn₂O₆ at 2.1 Å (the cut goes through a plane of Gd₂Sn₂O₄, and leaves it partly filled, with GdSnO₂)", "the potential has no spin, and was given Y in place of Gd"], "other_endings": [], "bonding": "shortest distance across 1.84 Å (O–Ti, the film's atom first); contacts within 1.17 times their covalent radii and 0.7 Å of both atoms' shortest: O–Ti 4.0 per nm² at 1.84–2.10 Å, O–Ge 1.3 per nm² at 1.94 Å, Sn–Pt 1.3 per nm² at 2.54 Å, Gd–Ge 1.3 per nm² at 2.80 Å, Gd–Pt 1.3 per nm² at 3.39 Å", "structure": {"cell_A": [[4.198, 5.937, 0.0], [-8.396, 5.937, 0.0], [0.0, 0.0, 56.0]], "symbols": "Ti Pt Ge Ti Pt Ge Ti Pt Ge Ti Pt Ge Ti Pt Ge Ti Pt Ge Ti Pt Ge Ti Pt Ge Ti Pt Ge Ti Pt Ge Ti Pt Ge Ti Pt Ge Ti Pt Ge Ti Pt Ge Ti Pt Ge Ti Pt Ge Ti Pt Ge Ti Pt Ge Ti Pt Ge Ti Pt Ge Ti Pt Ge Ti Pt Ge Ti Pt Ge Ti Pt Ge Ti Pt Ge Ti Pt Ge Ti Pt Ge Ti Pt Ge Ti Pt Ge Ti Pt Ge Ti Pt Ge Ti Pt Ge Ti Pt Ge O O Gd Sn O O Gd Gd Sn Sn O O O O O O O O O O Gd Gd Sn Sn O O O O Gd Gd Sn Sn O O O O O O O O O O Gd Gd Sn Sn O O O O Gd Gd Sn Sn O O O O O O O O O O Gd Gd Sn Sn O O O O Gd Gd Sn Sn O O O O O O O O O O Gd Gd Sn Sn O O O O Gd Gd Sn Sn O O O O O O O O Gd Sn O O", "substrate_atoms": 99, "positions_from_the_learned_potential_A": [[-4.2, 5.91, 7.17], [-2.1, 10.37, 7.25], [-4.2, 8.92, 7.08], [-2.1, 8.89, 9.2], [-4.2, 7.41, 9.24], [-2.1, 5.96, 9.24], [-4.2, 5.94, 11.32], [-6.3, 4.46, 11.31], [-4.2, 8.91, 11.32], [-2.1, 8.91, 13.41], [-4.2, 7.42, 13.41], [-2.1, 5.94, 13.41], [-4.2, 5.94, 15.51], [-2.1, 10.39, 15.51], [-4.2, 8.91, 15.51], [-2.1, 8.91, 17.6], [-4.2, 7.42, 17.6], [-2.1, 5.94, 17.6], [-4.2, 5.94, 19.7], [-2.1, 10.39, 19.7], [-4.2, 8.91, 19.7], [-2.1, 8.91, 21.8], [-4.2, 7.42, 21.8], [-2.1, 5.94, 21.8], [-4.2, 5.95, 23.9], [-2.11, 10.4, 23.9], [-4.21, 8.9, 23.89], [-2.16, 8.9, 25.97], [-4.22, 7.41, 26.0], [-2.11, 5.97, 25.98], [-4.39, 6.02, 28.28], [-2.21, 10.39, 27.96], [-4.23, 8.87, 28.16], [-4.2, 11.85, 7.17], [2.1, 4.44, 7.25], [0.0, 2.99, 7.08], [-6.3, 8.89, 9.2], [-0.0, 1.47, 9.24], [-6.3, 5.96, 9.24], [0.0, 0.0, 11.32], [2.1, 4.46, 11.31], [0.0, 2.97, 11.32], [2.1, 2.97, 13.41], [0.0, 1.48, 13.41], [-6.3, 5.94, 13.41], [0.0, 0.0, 15.51], [2.1, 4.45, 15.51], [-0.0, 2.97, 15.51], [-6.3, 8.91, 17.6], [-0.0, 1.48, 17.6], [-6.3, 5.94, 17.6], [0.0, 0.0, 19.7], [2.1, 4.45, 19.7], [-0.0, 2.97, 19.7], [2.1, 2.97, 21.8], [-0.0, 1.48, 21.8], [-6.3, 5.94, 21.8], [-0.0, 0.0, 23.89], [2.1, 4.46, 23.91], [0.01, 2.98, 23.88], [-6.28, 8.91, 26.02], [0.0, 1.49, 25.98], [-6.3, 5.98, 25.97], [-0.04, 0.07, 28.15], [2.1, 4.42, 27.99], [0.01, 2.98, 28.08], [0.0, 5.91, 7.17], [-2.1, 4.44, 7.25], [-4.2, 2.99, 7.08], [-2.1, 2.96, 9.2], [-0.0, 7.41, 9.24], [2.1, 5.96, 9.24], [0.0, 5.94, 11.32], [-2.1, 4.46, 11.31], [-4.2, 2.97, 11.32], [-2.1, 2.97, 13.41], [0.0, 7.42, 13.41], [2.1, 5.94, 13.41], [-0.0, 5.94, 15.51], [-2.1, 4.45, 15.51], [0.0, 8.91, 15.51], [-2.1, 2.97, 17.6], [0.0, 7.42, 17.6], [2.1, 5.94, 17.6], [-0.0, 5.94, 19.7], [-2.1, 4.45, 19.7], [0.0, 8.91, 19.7], [-2.1, 2.97, 21.8], [0.0, 7.42, 21.8], [2.1, 5.94, 21.8], [0.0, 5.94, 23.9], [-2.1, 4.46, 23.89], [-4.2, 2.98, 23.87], [-2.06, 3.0, 25.98], [0.01, 7.4, 25.94], [2.1, 5.97, 25.98], [0.12, 5.96, 28.21], [-2.02, 4.52, 28.05], [-4.16, 3.28, 27.62], [-2.14, 3.82, 48.92], [-0.18, 6.6, 48.92], [-0.15, 8.95, 48.62], [-2.07, 5.85, 48.65], [-2.41, 7.9, 48.49], [-4.11, 5.49, 48.49], [0.91, 5.99, 46.88], [-1.2, 3.0, 46.88], [-3.29, 8.83, 46.92], [-5.28, 6.01, 46.92], [0.74, 8.32, 46.82], [0.79, 3.83, 46.78], [-5.1, 8.0, 47.0], [-1.81, 10.12, 47.34], [-1.51, 5.45, 46.79], [3.11, 6.64, 46.95], [-2.36, 8.02, 45.32], [-4.19, 9.92, 45.45], [-6.61, 6.5, 45.45], [-4.21, 5.4, 45.32], [1.91, 3.04, 45.13], [-0.06, 8.88, 44.9], [-2.24, 5.98, 45.01], [4.02, 6.0, 45.19], [-2.11, 3.96, 44.72], [-0.28, 2.04, 44.72], [2.12, 5.44, 44.72], [-0.3, 6.52, 44.73], [-5.4, 5.98, 43.19], [-3.3, 8.94, 43.19], [-1.2, 3.01, 43.19], [0.9, 5.98, 43.19], [-5.41, 8.21, 43.19], [-1.18, 9.68, 43.19], [1.2, 7.99, 43.19], [0.6, 3.97, 43.19], [-3.61, 11.4, 43.19], [-2.99, 6.49, 43.19], [-0.3, 2.05, 41.61], [-2.09, 3.97, 41.61], [-0.3, 6.49, 41.61], [2.1, 5.46, 41.61], [-0.14, 8.95, 41.33], [1.95, 3.01, 41.33], [4.05, 5.98, 41.33], [-2.24, 5.98, 41.33], [-4.19, 9.9, 41.04], [-2.4, 7.99, 41.04], [-4.19, 5.46, 41.04], [-6.59, 6.49, 41.04], [0.9, 5.98, 39.46], [-1.2, 3.01, 39.46], [-3.29, 8.94, 39.46], [-5.39, 5.98, 39.46], [0.89, 8.21, 39.46], [0.91, 3.74, 39.46], [-5.09, 7.99, 39.46], [-1.5, 9.9, 39.46], [-1.51, 5.46, 39.46], [3.31, 6.49, 39.46], [-2.4, 7.99, 37.88], [-4.19, 9.91, 37.88], [-6.59, 6.49, 37.88], [-4.19, 5.46, 37.88], [1.95, 3.01, 37.6], [-0.15, 8.94, 37.6], [-2.25, 5.98, 37.6], [4.05, 5.98, 37.6], [-2.09, 3.97, 37.31], [-0.3, 2.05, 37.31], [2.1, 5.46, 37.31], [-0.3, 6.49, 37.31], [-5.43, 5.99, 35.84], [-3.31, 8.97, 35.82], [-1.17, 3.01, 35.78], [0.91, 5.96, 35.76], [-5.39, 8.2, 35.75], [-1.18, 9.7, 35.76], [1.22, 7.98, 35.74], [0.61, 3.96, 35.75], [-3.6, 11.41, 35.7], [-2.99, 6.47, 35.69], [-0.29, 2.04, 34.22], [-2.06, 3.97, 34.21], [-0.27, 6.48, 34.12], [2.13, 5.45, 34.23], [-0.03, 8.89, 34.05], [1.93, 3.06, 33.88], [4.04, 5.98, 33.81], [-2.23, 5.97, 33.86], [-4.22, 9.89, 33.59], [-2.3, 8.04, 33.6], [-4.17, 5.35, 33.44], [-6.6, 6.53, 33.54], [1.0, 5.98, 32.1], [-1.11, 2.9, 32.24], [-3.34, 8.86, 32.1], [-5.38, 6.07, 32.01], [-3.38, 2.48, 32.04], [0.82, 3.84, 32.2], [-5.12, 8.03, 31.89], [-2.02, 10.25, 31.54], [-1.55, 5.31, 31.99], [3.15, 6.58, 32.05], [-2.29, 7.82, 30.73], [-4.27, 5.61, 30.31], [-0.45, 9.0, 30.38], [-2.11, 5.91, 30.19], [-0.09, 1.5, 29.27], [0.12, 6.67, 29.92]], "relaxed_positions_A": [[-4.2, 5.91, 7.17], [-2.1, 10.37, 7.25], [-4.2, 8.92, 7.08], [-2.1, 8.89, 9.2], [-4.2, 7.41, 9.24], [-2.1, 5.96, 9.24], [-4.2, 5.94, 11.32], [-6.3, 4.46, 11.31], [-4.2, 8.91, 11.32], [-2.1, 8.91, 13.41], [-4.2, 7.42, 13.41], [-2.1, 5.94, 13.41], [-4.2, 5.94, 15.51], [-2.1, 10.39, 15.51], [-4.2, 8.91, 15.51], [-2.1, 8.91, 17.6], [-4.2, 7.42, 17.6], [-2.1, 5.94, 17.6], [-4.2, 5.94, 19.7], [-2.1, 10.39, 19.7], [-4.2, 8.91, 19.7], [-2.1, 8.91, 21.8], [-4.2, 7.42, 21.8], [-2.1, 5.94, 21.8], [-4.21, 5.93, 23.9], [-2.12, 10.39, 23.89], [-4.22, 8.9, 23.89], [-2.19, 8.86, 25.96], [-4.23, 7.4, 25.98], [-2.11, 5.96, 26.01], [-4.4, 6.09, 28.26], [-2.22, 10.48, 27.96], [-4.22, 8.89, 28.18], [-4.2, 11.85, 7.17], [2.1, 4.44, 7.25], [0.0, 2.99, 7.08], [-6.3, 8.89, 9.2], [-0.0, 1.47, 9.24], [-6.3, 5.96, 9.24], [0.0, 0.0, 11.32], [2.1, 4.46, 11.31], [0.0, 2.97, 11.32], [2.1, 2.97, 13.41], [0.0, 1.48, 13.41], [-6.3, 5.94, 13.41], [0.0, 0.0, 15.51], [2.1, 4.45, 15.51], [0.0, 2.97, 15.51], [-6.3, 8.91, 17.6], [0.0, 1.48, 17.6], [-6.3, 5.94, 17.6], [0.0, 0.0, 19.7], [2.1, 4.45, 19.7], [0.0, 2.97, 19.7], [2.1, 2.97, 21.8], [0.0, 1.48, 21.8], [-6.3, 5.94, 21.8], [-0.01, 0.0, 23.91], [2.1, 4.46, 23.92], [0.01, 2.97, 23.9], [-6.29, 8.91, 26.05], [-0.01, 1.5, 26.01], [-6.32, 5.97, 25.95], [-0.03, 0.15, 28.22], [2.11, 4.48, 28.01], [0.0, 3.04, 28.04], [0.0, 5.91, 7.17], [-2.1, 4.44, 7.25], [-4.2, 2.99, 7.08], [-2.1, 2.96, 9.2], [-0.0, 7.41, 9.24], [2.1, 5.96, 9.24], [0.0, 5.94, 11.32], [-2.1, 4.46, 11.31], [-4.2, 2.97, 11.32], [-2.1, 2.97, 13.41], [0.0, 7.42, 13.41], [2.1, 5.94, 13.41], [0.0, 5.94, 15.51], [-2.1, 4.45, 15.51], [0.0, 8.91, 15.51], [-2.1, 2.97, 17.6], [0.0, 7.42, 17.6], [2.1, 5.94, 17.6], [0.0, 5.94, 19.7], [-2.1, 4.45, 19.7], [0.0, 8.91, 19.7], [-2.1, 2.97, 21.8], [0.0, 7.42, 21.8], [2.1, 5.94, 21.8], [-0.01, 5.94, 23.9], [-2.1, 4.46, 23.89], [-4.21, 2.98, 23.88], [-2.07, 2.99, 25.98], [-0.01, 7.42, 25.97], [2.1, 5.99, 25.99], [0.1, 6.0, 28.18], [-2.04, 4.5, 28.08], [-4.22, 3.35, 27.61], [-2.08, 3.81, 48.87], [-0.12, 6.59, 48.87], [-0.09, 8.94, 48.57], [-2.01, 5.84, 48.61], [-2.35, 7.89, 48.44], [-4.05, 5.48, 48.44], [0.97, 5.97, 46.83], [-1.14, 2.99, 46.83], [-3.23, 8.82, 46.88], [-5.22, 6.0, 46.88], [0.8, 8.31, 46.78], [0.85, 3.82, 46.73], [-5.04, 7.99, 46.95], [-1.75, 10.11, 47.29], [-1.44, 5.44, 46.75], [3.17, 6.63, 46.9], [-2.29, 8.01, 45.27], [-4.13, 9.91, 45.4], [-6.55, 6.49, 45.41], [-4.15, 5.38, 45.28], [1.97, 3.03, 45.09], [0.0, 8.87, 44.85], [-2.18, 5.96, 44.97], [4.08, 5.99, 45.14], [-2.05, 3.95, 44.68], [-0.22, 2.03, 44.68], [2.18, 5.43, 44.68], [-0.24, 6.51, 44.68], [-5.34, 5.96, 43.15], [-3.24, 8.93, 43.15], [-1.13, 3.0, 43.15], [0.96, 5.96, 43.15], [-5.35, 8.2, 43.15], [-1.12, 9.67, 43.15], [1.26, 7.98, 43.15], [0.66, 3.95, 43.15], [-3.55, 11.39, 43.15], [-2.92, 6.48, 43.15], [-0.24, 2.04, 41.57], [-2.03, 3.96, 41.57], [-0.24, 6.48, 41.57], [2.16, 5.45, 41.57], [-0.08, 8.93, 41.28], [2.01, 3.0, 41.28], [4.11, 5.96, 41.28], [-2.18, 5.96, 41.28], [-4.13, 9.89, 41.0], [-2.34, 7.97, 41.0], [-4.13, 5.45, 41.0], [-6.53, 6.48, 41.0], [0.96, 5.96, 39.42], [-1.14, 3.0, 39.42], [-3.23, 8.93, 39.42], [-5.33, 5.96, 39.42], [0.95, 8.2, 39.42], [0.98, 3.73, 39.42], [-5.03, 7.98, 39.42], [-1.44, 9.89, 39.42], [-1.45, 5.45, 39.42], [3.37, 6.48, 39.42], [-2.34, 7.97, 37.84], [-4.12, 9.89, 37.84], [-6.53, 6.48, 37.84], [-4.13, 5.45, 37.84], [2.02, 3.0, 37.55], [-0.09, 8.93, 37.55], [-2.18, 5.96, 37.55], [4.11, 5.96, 37.55], [-2.03, 3.96, 37.27], [-0.24, 2.04, 37.27], [2.16, 5.45, 37.27], [-0.24, 6.48, 37.27], [-5.35, 5.99, 35.71], [-3.24, 8.95, 35.68], [-1.11, 2.99, 35.7], [0.96, 5.94, 35.71], [-5.36, 8.21, 35.68], [-1.1, 9.68, 35.69], [1.3, 7.94, 35.71], [0.66, 3.95, 35.71], [-3.57, 11.43, 35.66], [-2.93, 6.53, 35.67], [-0.3, 2.05, 34.08], [-2.11, 4.09, 34.37], [-0.21, 6.5, 34.09], [2.15, 5.43, 34.15], [0.13, 8.92, 33.95], [1.92, 3.04, 33.78], [4.06, 5.99, 33.76], [-2.17, 5.99, 33.82], [-4.15, 9.9, 33.56], [-2.28, 8.03, 33.56], [-4.13, 5.44, 33.42], [-6.57, 6.54, 33.5], [1.0, 5.94, 32.05], [-0.86, 2.61, 31.45], [-3.3, 8.88, 32.05], [-5.35, 6.09, 31.97], [-3.13, 2.44, 31.95], [0.89, 3.77, 31.99], [-5.08, 8.05, 31.91], [-1.84, 10.19, 31.66], [-1.45, 5.34, 31.98], [3.28, 6.38, 31.91], [-2.22, 7.83, 30.71], [-4.24, 5.67, 30.31], [-0.35, 9.02, 30.38], [-2.1, 5.9, 30.19], [-0.13, 1.65, 29.38], [0.18, 6.71, 29.87]], "largest_force_eV_per_A": 0.032}, "notes_on_the_results": {"warnings": ["Alone, the slab of TiPtGe has states deep in its gap, as a face that isn't fully reconstructed does. Its bare levels, the dipole and the work may therefore be far from a real surface's, and so may the line-up where the crystals hardly bond.", "Gd₂Sn₂O₇'s bare levels, and so the dipole, are those of its partly filled plane, and may be far from a real surface's. So may the line-up, where the crystals hardly bond.", "The joined cell has rearranged, moving an atom of O in Gd₂Sn₂O₇ by 3.0 Å, and another search could end elsewhere.", "The crystals have begun to react or mix, and the values include that. These atoms have lost at least half of their shortest bonds to their own crystal, and are bonded to the other: 1 O of Gd₂Sn₂O₇ (from Sn to Ti)."]}, "run_times": ["structure search with the learned potential PET-MAD and D3 (209 atoms): 628 s on 16 vCPUs (AMD EPYC).", "r²SCAN+rVV10 potentials and edges of a bulk crystal in our DFT code (3 atoms): 5 s on 16 vCPUs (AMD EPYC).", "HSE06 band edges of a bulk crystal in our DFT code (3 atoms): 8 s on 16 vCPUs (AMD EPYC).", "r²SCAN+rVV10 potentials and edges of a bulk crystal in our DFT code (22 atoms): 8 s on 16 vCPUs (AMD EPYC).", "HSE06 band edges of a bulk crystal in our DFT code (22 atoms): 67 s on 60 vCPUs (AMD EPYC).", "r²SCAN+rVV10 relaxation of a slab in our DFT code, 4 runs (110 to 209 atoms): 386 to 8,988 s each on 16 vCPUs (Intel Xeon).", "r²SCAN+rVV10 single point of a slab in our DFT code, 2 runs (110 to 209 atoms): 245 to 7,157 s each on 16 vCPUs (Intel Xeon).", "r²SCAN+rVV10 relaxation of a slab in our DFT code (99 atoms): 106 s on 16 vCPUs (AMD EPYC).", "r²SCAN+rVV10 single point of a slab in our DFT code (99 atoms): 65 s on 16 vCPUs (AMD EPYC)."]}